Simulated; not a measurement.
{"property": "how strain changes a point defect's energies", "host": "α-quartz", "formula": "SiO2", "defect": "Cd on a site of Si", "symbol": "Cd_Si", "method": "Plane-wave PAW DFT, in a supercell of 144 sites with one k-point away from Γ, Gaussian smearing of 0.01 eV and no symmetry, at 0 K and without vibrations, dispersion or spin–orbit coupling. Each charge starts from its own lowest site, structure and spin, which a search of many sites, rebonded shapes and random moves had found in r²SCAN and HSE06, without strain. HSE06 relaxed the atoms to 0.005 eV/Å without strain, and to 0.01 at each strain of the series. DD-r²SCAN, r²SCAN and HSEsol each moved the atoms again, without strain. Each method has its own lattice and elastic constants, and its cutoff's middle is 510 eV in HSE06, 570 eV in DD-r²SCAN, 570 eV in r²SCAN and 570 eV in HSEsol. DD-r²SCAN is a dielectric-dependent global hybrid on r²SCAN, whose 41.7% of exact exchange is the inverse of r²SCAN's optical permittivity. G₀W₀ gives only the slope of the host's gap, on r²SCAN's orbitals and lattice and among 4×4×2 k-points, and warned that its gap or screening isn't converged. Each relaxed cell was searched for lower electronic states, with an open shell's net spin held. A strained one starts from the unstrained structure and magnetic order, so another form may come lower under strain. Dipoles come from the stress less the perfect supercell's, averaged over the defect's own symmetry. Charged formation energies have Kumagai and Oba's correction, with r²SCAN's static permittivity and its slope in the strain. Their dipoles take the band edge's own slope, in place of the program's estimated offset.", "known_error": "Against measurements, and as a share of their mean size, HSE06 missed the volumes of 12 dopants in Si, Ge, GaAs and diamond by 20% on average, the pressure shifts of 16 levels in Si, Ge, GaAs and InP by 19%, and the traceless dipoles of 6 defects in Si and diamond by 26%, with every clear sign right. Most of those levels' shifts are largely the band's own. No other host was checked, and so no oxide or nitride.", "definitions": "Strain and stress are positive in tension. The conventional cell's a lies along x and its b in the plane of x and y, and tensors are listed as xx, yy, zz, yz, xz and xy. The elastic dipole is minus the formation energy's slope in the strain, with the atoms' chemical potentials fixed. The relaxation volume is that energy's slope in the pressure, where 1 Å³ is 6.24 meV/GPa. It's the crystal's change of volume at a fixed number of sites. An atom's listed neighbours are only its nearest, and may leave out bonds that are over about a tenth longer. A charged defect's values depend on where its electrons go, and have the Fermi level tied to the valence band's top unless they name the conduction band. Where a strain splits either edge, dipoles and slopes take its mean, while the series takes the highest valence state and the lowest conduction one. Under biaxial strain the crystal is a film on the named plane with a free face, and under uniaxial stress a bar along the named direction with free sides, both by linear elasticity. Slopes are for the printed orientation under each equivalent plane or direction. The series takes at each sign the one that lowers the energy most, as if the defect could turn. Each charge is oriented and turned by itself, so the difference of two charges' printed slopes needn't be a level's. The values hold only for the printed form and its copies under the host's symmetry. Any form on an unlike site or along an unlike bond wasn't strained, though it can lie close in energy and have slopes of the other sign.", "notes": ["In this host relaxation volumes, and the slopes that follow from them, can depend on the supercell's size. In r²SCAN a larger supercell changed 5 of 14 tested states' relaxation volumes in this host by 12 to 26%.", "A charged state's volume from the pressure series' energies is rough in this host. A level that involves a strongly relaxed state can depend on the cell. ", "At the charge 0: The search had doubts of its own about this state, such as a rearranged host or a poor fit to a point charge.", "By the search it can also take the charge +1 and +2, at which it wasn't strained.", "All the methods share a supercell and k-point that needn't have the host's symmetry. Where an unpaired electron has nearly equal orbitals to choose from, that can pick one or turn the dipole.", "In HSE06 even the far atoms around the charge 0 moved by a mean 0.11 Å, so its dipole probably depends on the supercell.", "At a biaxial strain of +2% in HSE06, the charge 0 may have changed its form, as an atom moved 0.33 Å.", "r²SCAN has no value for the charge -1, since an atom moved 0.49 Å from HSE06's structure.", "At a biaxial strain of +2% in HSE06, the charge -1 may have changed its form, as an atom moved 0.42 Å and its energy is 25 meV lower than the stresses account for."], "host_crystal": {"space_group": "P3_221", "a_b_c_Å": {"HSE06": [4.982, 4.982, 5.467], "DD-r²SCAN": [4.904, 4.904, 5.392], "r²SCAN": [4.919, 4.919, 5.416], "HSEsol": [4.932, 4.932, 5.418]}, "volume_per_atom_Å3": {"HSE06": 13.06, "DD-r²SCAN": 12.48, "r²SCAN": 12.61, "HSEsol": 12.68}, "bulk_modulus_GPa": {"HSE06": 32, "DD-r²SCAN": 36, "r²SCAN": 38, "HSEsol": 31}, "elastic_constants_in_HSE06_GPa": {"C11": 87, "C12": -3, "C13": 7, "C14": 20, "C24": -20, "C33": 94, "C44": 55, "C56": 20, "C66": 45}, "band_gap_eV": {"HSE06": 7.7, "DD-r²SCAN": 10.63, "r²SCAN": 6.61, "HSEsol": 7.73}, "gap_under_pressure_meV_per_GPa": {"HSE06": 105.0, "DD-r²SCAN": 129.0, "r²SCAN": 93.1, "HSEsol": 104.0, "G₀W₀": 77.2}, "dipole_to_add_per_unit_charge_for_the_conduction_band_in_HSE06_eV": [3.5, 3.5, 3.0, 0.0, 0.0, 0.0]}, "states": [{"charge": 0, "net_spin_μB": 0, "structure_in_HSE06": {"point_group_within_0.1_Å": "1", "in_words": "One Cd lies between the sites, with 2 O at 2.04 Å and 2 O at 2.41 to 2.43 Å. One O lies between the sites, with 2 Si at 1.63 to 1.65 Å. One O lies between the sites, with 2 Si at 1.61 to 1.63 Å. A site of O, which in the perfect crystal has 2 neighbours at a mean 1.61 Å, is empty, with 1 Si at 1.29 Å and 1 Si at 2.04 Å from its middle. A site of O, which in the perfect crystal has 2 neighbours at a mean 1.61 Å, is empty, with 1 Si at 1.51 Å and 1 Si at 1.89 Å from its middle. A site of Si, which in the perfect crystal has 4 neighbours at a mean 1.61 Å, is empty, with 2 O at 1.71 to 1.83 Å and 1 O at 2.14 Å from its middle. In all, the count of empty sites is 4, and that of guests and atoms off their own sites 4. The host's other largest moves are O by 0.68 Å, O by 0.62 Å, O by 0.61 Å and O by 0.52 Å.", "nearest_atoms_Å": ["O 0.40 -0.40 0.16", "O 3.03 -0.03 0.70", "Cd -1.97 0.59 -1.46", "O -2.21 0.14 0.90", "Si 1.93 -0.25 -0.44", "O -3.31 -0.80 0.91", "Si -0.65 -0.35 1.40", "Si 4.50 -0.30 1.36", "O -2.51 -1.32 -1.94", "O 5.65 -0.49 0.26", "O -3.61 1.74 -1.05", "O -0.12 0.70 -3.03", "O -5.41 3.34 -1.91"]}, "Bader_charges_and_volumes_in_HSE06": "Cd +1.36 e and 16.8 Å³; O -1.67 e and 17.8 Å³; O -1.68 e and 18.3 Å³; the perfect host's O -1.68 e and 18.2 Å³; the perfect host's Si +3.35 e and 2.7 Å³", "elastic_dipole_eV": {"HSE06": [-20.7, 12.7, 3.5, -4.8, 0.0, -4.5], "DD-r²SCAN": [-18.1, 12.8, 4.8, -6.5, 0.0, -3.2], "r²SCAN": [-15.0, 12.3, 5.6, -6.5, 0.1, -2.6], "HSEsol": [-18.2, 12.5, 4.3, -5.9, 0.0, -3.6]}, "relaxation_volume_Å3": {"HSE06": -9.3, "DD-r²SCAN": -2.4, "r²SCAN": 2.1, "HSEsol": -4.4}, "slopes_of_the_formation_energy": {"meV_per_%_of_biaxial_strain": {"(0 0 1)": {"HSE06": 85, "DD-r²SCAN": 61, "r²SCAN": 41, "HSEsol": 63}}, "meV_per_%_of_strain_under_uniaxial_stress": {"[1 0 0]": {"HSE06": 197, "DD-r²SCAN": 176, "r²SCAN": 153, "HSEsol": 174}, "[1 1 0]": {"HSE06": 4, "DD-r²SCAN": -18, "r²SCAN": -25, "HSEsol": -10}, "[0 1 0]": {"HSE06": -78, "DD-r²SCAN": -81, "r²SCAN": -77, "HSEsol": -80}}}}, {"charge": -1, "net_spin_μB": 1, "structure_in_HSE06": {"point_group_within_0.04_Å": "1", "in_words": "One Cd has 3 O at 2.04 to 2.06 Å and 1 O at 2.41 Å, and lies 0.60 Å from a site of Si, which in the perfect crystal has 4 neighbours at a mean 1.61 Å. One O lies between the sites, with 1 Si at 1.56 Å and 1 Cd at 2.06 Å. One O lies between the sites, with 1 Si at 1.56 Å and 1 Cd at 2.04 Å. A site of O, which in the perfect crystal has 2 neighbours at a mean 1.61 Å, is empty, with 1 Cd at 1.44 Å and 1 Si at 1.78 Å from its middle. A site of O, which in the perfect crystal has 2 neighbours at a mean 1.61 Å, is empty, with 1 Cd at 1.42 Å and 1 Si at 1.87 Å from its middle. The host's other largest moves are O by 0.63 Å, O by 0.45 Å, O by 0.41 Å and O by 0.37 Å. The largest moments, in μB, are 0.85 on O.", "nearest_atoms_Å": ["O -0.35 -1.65 -0.48", "Cd 0.60 0.16 -0.27", "O -0.53 1.28 1.00", "Si -0.14 2.43 1.98", "Si -0.14 -2.53 -1.75", "O 2.27 0.56 -1.40", "O 2.13 -0.66 1.41", "O -0.60 -4.04 -1.32", "O -0.98 2.24 3.37", "O -2.64 3.34 4.95"]}, "Bader_charges_and_volumes_in_HSE06": "Cd +1.35 e and 17.3 Å³; O -1.54 e and 18.1 Å³; O -1.53 e and 18.8 Å³", "elastic_dipole_eV": {"HSE06": [1.6, 11.0, 3.3, 1.6, -1.1, -0.3], "DD-r²SCAN": [1.8, 11.7, 3.3, 1.6, -1.5, -0.4], "HSEsol": [1.4, 10.2, 2.1, 1.5, -1.2, -0.3]}, "relaxation_volume_Å3": {"HSE06": 27.2, "DD-r²SCAN": 25.7, "HSEsol": 24.7}, "relaxation_volume_with_the_Fermi_level_at_the_conduction_band_Å3": {"HSE06": 10.3, "DD-r²SCAN": 5.0, "HSEsol": 8.0}, "slopes_of_the_formation_energy": {"meV_per_%_of_biaxial_strain": {"(0 0 1)": {"HSE06": -121, "DD-r²SCAN": -129, "HSEsol": -113}}, "meV_per_%_of_strain_under_uniaxial_stress": {"[1 0 0]": {"HSE06": -3, "DD-r²SCAN": 8, "HSEsol": 5}, "[1 1 0]": {"HSE06": -86, "DD-r²SCAN": -89, "HSEsol": -79}, "[0 1 0]": {"HSE06": -85, "DD-r²SCAN": -85, "HSEsol": -77}}}}, {"charge": -2, "net_spin_μB": 0, "structure_in_HSE06": {"point_group_within_0.1_Å": "2", "in_words": "One Cd has 4 O at 2.10 to 2.11 Å, and lies 0.17 Å from a site of Si, which in the perfect crystal has 4 neighbours at a mean 1.61 Å. The host's other largest moves are O by 0.69 Å, O by 0.66 Å, O by 0.50 Å and O by 0.47 Å.", "nearest_atoms_Å": ["Cd 0.00 0.00 0.00", "O -0.67 1.87 -0.66", "O 1.97 0.41 0.60", "O -0.11 -1.41 -1.56", "O -1.15 -0.83 1.56"]}, "Bader_charges_and_volumes_in_HSE06": "Cd +1.36 e and 16.9 Å³", "elastic_dipole_eV": {"HSE06": [8.2, 3.0, 2.8, 0.7, -1.3, -4.5], "DD-r²SCAN": [8.7, 3.3, 3.2, 0.9, -1.6, -4.6], "r²SCAN": [8.4, 3.5, 3.5, 0.8, -1.4, -4.3], "HSEsol": [7.5, 2.7, 2.2, 1.0, -1.7, -4.1]}, "relaxation_volume_Å3": {"HSE06": 24.1, "DD-r²SCAN": 23.2, "r²SCAN": 22.1, "HSEsol": 22.3}, "relaxation_volume_with_the_Fermi_level_at_the_conduction_band_Å3": {"HSE06": -9.5, "DD-r²SCAN": -18.2, "r²SCAN": -7.7, "HSEsol": -11.1}, "slopes_of_the_formation_energy": {"meV_per_%_of_biaxial_strain": {"(0 0 1)": {"HSE06": -108, "DD-r²SCAN": -114, "r²SCAN": -111, "HSEsol": -100}}, "meV_per_%_of_strain_under_uniaxial_stress": {"[1 0 0], [0 1 0]": {"HSE06": -76, "DD-r²SCAN": -76, "r²SCAN": -72, "HSEsol": -67}, "[1 1 0]": {"HSE06": -3, "DD-r²SCAN": 5, "r²SCAN": 6, "HSEsol": 1}}}}], "levels": [{"transition": "(0/-1)", "above_the_valence_band_eV": {"HSE06": 2.6, "DD-r²SCAN": 4.17, "HSEsol": 2.95}, "growth_of_its_distance_from_the_valence_band_meV_per_GPa": {"HSE06": 228, "DD-r²SCAN": 175, "HSEsol": 181}, "growth_of_its_distance_from_the_conduction_band_meV_per_GPa": {"HSE06": -123, "DD-r²SCAN": -46, "HSEsol": -77}}, {"transition": "(-1/-2)", "above_the_valence_band_eV": {"HSE06": 3.14, "DD-r²SCAN": 5.02, "HSEsol": 3.05}, "growth_of_its_distance_from_the_valence_band_meV_per_GPa": {"HSE06": -19, "DD-r²SCAN": -16, "HSEsol": -15}, "growth_of_its_distance_from_the_conduction_band_meV_per_GPa": {"HSE06": 124, "DD-r²SCAN": 145, "HSEsol": 119}}], "agreement_of_the_methods": "Each of the defect's volumes and slopes has 3 to 4 methods. Of the 19 that aren't close to zero, they differ on the sign of 3 (the volume of the charge 0, the uniaxial slope for the charge 0 on [1 1 0] and the uniaxial slope for the charge -1 on [1 0 0]), and their range is a median 20% of the largest size. They agree on the order of the charges' volumes.", "series_in_HSE06": {"hydrostatic_pressure": {"volume_change_%": [-1.5, 0.0, 1.5], "pressure_GPa": [0.52, 0.0, -0.45], "band_gap_eV": [7.754, 7.702, 7.649], "charge_0": {"change_in_formation_energy_meV": [-20, 0, 39], "mean_distance_from_Cd_to_its_2_nearest_O_Å": [2.043, 2.04, 2.035]}, "charge_-1": {"change_in_formation_energy_meV": [81, 0, -82], "mean_distance_from_Cd_to_its_3_nearest_O_Å": [2.049, 2.051, 2.052]}, "charge_-2": {"change_in_formation_energy_meV": [71, 0, -75], "mean_distance_from_Cd_to_its_4_nearest_O_Å": [2.1, 2.102, 2.104]}, "(0/-1)_above_the_valence_band_eV": [2.704, 2.602, 2.482], "(-1/-2)_above_the_valence_band_eV": [3.132, 3.142, 3.149]}, "biaxial_strain_on_(0 0 1)": {"strain_%": [-2.0, -1.0, 0.0, 1.0, 2.0], "stress_GPa": [-1.82, -0.88, 0.0, 0.78, 1.53], "volume_change_per_unit_strain": 1.85, "band_gap_eV": [7.834, 7.768, 7.702, 7.633, 7.55], "rise_of_the_valence_top_beyond_its_mean_slope_meV": [-1, -1, 0, 4, 21], "charge_0": {"change_in_formation_energy_meV": [-135, -75, 0, 100, 238], "mean_distance_from_Cd_to_its_2_nearest_O_Å": [2.045, 2.043, 2.04, 2.036, 2.022]}, "charge_-1": {"change_in_formation_energy_meV": [234, 118, 0, -126, -306], "mean_distance_from_Cd_to_its_3_nearest_O_Å": [2.047, 2.049, 2.051, 2.053, 2.058]}, "charge_-2": {"change_in_formation_energy_meV": [206, 105, 0, -117, -270], "mean_distance_from_Cd_to_its_4_nearest_O_Å": [2.098, 2.1, 2.102, 2.105, 2.111]}, "(0/-1)_above_the_valence_band_eV": [2.972, 2.796, 2.602, 2.376, 2.058], "(-1/-2)_above_the_valence_band_eV": [3.114, 3.128, 3.142, 3.151, 3.178]}, "uniaxial_stress_along_[1 0 0]_unless_another_is_named": {"strain_%": [-1.0, 0.0, 1.0], "stress_GPa": [-0.8, 0.0, 0.8], "volume_change_per_unit_strain": 0.89, "band_gap_eV": [7.733, 7.702, 7.657], "rise_of_the_valence_top_beyond_its_mean_slope_meV": [0, 0, 13], "charge_0": {"direction": ["[1 0 0]", null, "[0 1 0]"], "change_in_formation_energy_meV": [-185, 0, -86], "mean_distance_from_Cd_to_its_2_nearest_O_Å": [2.038, 2.04, 2.031]}, "charge_-1": {"direction": ["[1 0 0]", null, "[1 1 0]"], "change_in_formation_energy_meV": [1, 0, -100], "mean_distance_from_Cd_to_its_3_nearest_O_Å": [2.051, 2.051, 2.053]}, "charge_-2": {"direction": ["[1 1 0]", null, "[1 0 0]"], "change_in_formation_energy_meV": [2, 0, -107], "mean_distance_from_Cd_to_its_4_nearest_O_Å": [2.102, 2.102, 2.104]}, "(0/-1)_above_the_valence_band_eV": [2.788, 2.602, 2.588], "(-1/-2)_above_the_valence_band_eV": [3.143, 3.142, 3.136]}}, "run_times": ["HSE06 relaxation and search for lower states of the perfect supercell, in the DFT code (144 atoms): 24 s on one H200.", "HSE06 relaxation and search for lower states, in the DFT code, 4 runs (144 atoms): 29 to 44 s each on one H100.", "HSE06 relaxations and searches for lower states under strain of the perfect supercell, in the DFT code, 2 runs (144 atoms): 36 to 37 s each on one H100.", "HSE06 relaxations and searches for lower states under strain of the perfect supercell, in the DFT code, 3 runs (144 atoms): 38 to 68 s each on one H200.", "HSE06 relaxations and searches for lower states under strain, in the DFT code, 3 runs (144 atoms): 148 to 272 s each on one H100.", "DD-r²SCAN relaxation and search for lower states of the perfect supercell, in the DFT code (144 atoms): 47 s on one H200.", "DD-r²SCAN relaxation and search for lower states, in the DFT code, 3 runs (144 atoms): 39 to 59 s each on one H100.", "r²SCAN relaxation and search for lower states of the perfect supercell, in the DFT code (144 atoms): 97 s on 8 vCPUs (AMD EPYC).", "r²SCAN relaxation and search for lower states, in the DFT code, 3 runs (144 atoms): 141 to 603 s each on 8 vCPUs (AMD EPYC 9755, Intel Xeon).", "HSEsol relaxation and search for lower states of the perfect supercell, in the DFT code (144 atoms): 46 s on one H200.", "HSEsol relaxation and search for lower states, in the DFT code, 3 runs (144 atoms): 34 to 49 s each on one H100."]}